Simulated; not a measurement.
{"reaction": "Hf(CH3O)(MeCp)2(CH3) + Si(O)(OSiH3)2 → Hf(OSi(OCH3)(OSiH3)2)(MeCp)2(CH3)", "site": "Si(O)(OSiH3)2 stands for a silanone, which is an Si=O. The surface is silica.", "what": "Addition across Si=O. It breaks Hf–O, and makes Hf–O and Si–O.", "abbreviations": {"MeCp": "methylcyclopentadienyl, C6H7"}, "about": "In area-selective deposition, unwanted growth often starts at a few sites or flaws of the surface that should stay bare. This is one first reaction at such a site, of a precursor, a fragment of one, an inhibitor, a co-reactant or a by-product. The second reactant is a small molecule that stands for one site of a surface, and its other groups only cap the bonds that would go on into the solid. It's free in the gas, so it lacks the solid's stiffness, crowding and neighbouring sites, and a cap that bends round and binds can set a value or a trend. Each molecule is taken as a monomer, though some dimerise, as many of Al's do. The entropies and rates are those of two free molecules, so they don't give a chance of sticking to a surface. The reaction was listed by rule, so the same pair may react faster in another way, and its molecules may never have been made. A complex may be held by a cap, and needn't be the lowest. Formulas show which atoms were joined at the start, and no multiple bonds.", "method": {"program": "PySCF 2.15.1, in Gaussian basis sets with density fitting. Elements beyond Kr have scalar-relativistic core potentials, and lighter ones no relativity.", "search": "The learned potential OrbMol-v2 searched each molecule's shapes, conformers and spins. It sought the path from random guesses with the bonds half made, and by drawing the free molecules together, and followed each saddle down on both sides. Isomers of one complex are taken to interconvert freely.", "structures": "The lowest few forms of each molecule and the lowest path's saddles were relaxed in ωB97X-D3(BJ), in def2-TZVP with def2-SVP on C and H. So were that path's intermediates, and the reactants' complex and the deepest one where the potential binds them by over 34 kJ/mol, in one whole spin. That functional also gave the harmonic vibrations (by finite differences), the dipoles, the Mayer bond orders and the Hirshfeld charges, whose free atoms are spherical, spin-restricted Hartree–Fock ones.", "energies": "Single points on those structures in def2-TZVPD, with no counterpoise correction. ωB97M-V is the main method, and each molecule has the spin that is lowest in it. Open shells are unrestricted, and so is a singlet saddle, pair's complex or molecule with a partly filled d shell, where ωB97X-D3(BJ) finds that lower. Those states were tested for stability only in that functional, from which the others start. The d⁰ molecules of Cr, Ru and Os were tested too, unless a doubt says otherwise, but are taken as open shells only where all four functionals prefer that by 8 kJ/mol or more, since exact exchange favours it. Other singlet molecules are restricted and untested. r²SCAN has no exact exchange, and usually puts barriers too low. Spin–orbit coupling is left out, but for the levels of free O, OH and halogen atoms, which are from separate first-order PBE0 runs in our DFT code.", "thermal_terms": "Ideal gases at 1 bar, of rigid rotors with unscaled harmonic vibrations, each in one conformer. The entropy of modes under about 100 cm⁻¹ is damped by Grimme's formula. All the methods share these terms.", "rates": "Transition-state theory from the free reactants over each saddle, with Eckart's tunnelling. That is in series with their meeting, as hard spheres 5 Å across, and with the products' parting, by detailed balance with such a meeting (or for a single product, with its falling apart at kT/h). They're forward rates, in the limit of high pressure, with any complex in a steady state. An error of 10 kJ/mol changes one eightfold at 300 °C. The shared entropies' error can be tenfold too, and isn't in the spread."}, "known_errors": ["Against measurements on small molecules, ωB97M-V missed three of our five marks. Its reaction enthalpies are off by 7 kJ/mol on average (8%) in 27 cases with no transition metal, which passed, and by 20 (24%) in 14 with one, which missed. Its 16 rates of abstraction are off threefold on average, which passed. Its 12 other rates are off twentyfold, and their changes between like cases by 106%, which missed. The worst are its only two of transition metals: Ti(NMe2)4 with NH3 is ten million times too slow, for no known reason, and Fe(CO)4 with H2, which changes spin, 20,000 times too fast. Its 20 activation energies are off by 7 kJ/mol (42%), which missed. In that order CCSD(T), which lacks that Ti case, is off by 6%, 16%, elevenfold, eightfold and 21%. Four more cases have no calculated rate. Nearly all the rates are of silanes and germanes, and none is of Mo, W, Ru, Rh or Ir, nor of an exchange between centres, a silylation, an addition to an oxo or a transfer of O.", "In 47 random cases with a rate, most of them small, a separate search from other random starts gave one over ten times higher in 1 (2%), by 300,000 times, and over ten times lower in 2.", "DFT refines only the potential's lowest saddle for a stage, unless that fails. ", "No site's model was checked against a measurement on a surface. So a small difference between two sites may be chance."], "molecules": {"Hf(CH3O)(MeCp)2(CH3)": {"spin": "singlet", "reacting_bonds": ["Hf–O 1.95 Å, order 1.03"], "charges_e": ["Hf +0.56"], "dipole_D": 1.67, "symmetry_number": 1}, "Si(O)(OSiH3)2": {"spin": "singlet", "dipole_D": 2.97, "symmetry_number": 2}, "Hf(OSi(OCH3)(OSiH3)2)(MeCp)2(CH3)": {"spin": "singlet", "reacting_bonds": ["Hf–O 1.99 Å, order 0.85", "Si–O 1.63 Å, order 1.21"], "charges_e": ["Hf +0.58", "Si +0.57"], "dipole_D": 1.79, "symmetry_number": 1}}, "the_parted_bond_in_the_product": "Hf–O 4.16 Å, order 0.00", "reaction_enthalpy_at_298_K_kJ_mol": {"ωB97M-V": -349.8, "PW6B95-D3(BJ)": -345.7, "PBE0-D3(BJ)": -348.9, "r²SCAN-D4": -341.2, "range": "8.6 kJ/mol, 2% of their mean size", "signs": "agree"}, "of_which_zero_point_kJ_mol": 9.1, "reaction_entropy_at_298_K_J_mol_K": -205.1, "ωB97M-V_reaction_free_energy_at_1_bar_kJ_mol": {"100 °C": -272.6, "200 °C": -251.2, "300 °C": -229.8, "400 °C": -208.6}, "paths": [{"whole_spin": "singlet", "tries": 88, "path": "The lowest found. A lower one may exist.", "stages": [{"no_barrier": "On the potential the free reactants can fall together into the product with no barrier. ωB97X-D3(BJ) single points at 25 places on that approach, from +8 to -360 kJ/mol over those molecules in their lowest spins, show none over 4 kJ/mol, though one between two of them wouldn't show, and that functional and basis tend to bind more than ωB97M-V does."}], "lowest_complexes_found": [{"what": "the reactants' complex", "enthalpy_over_the_free_reactants_at_298_K_kJ_mol": {"ωB97M-V": -194.7, "PW6B95-D3(BJ)": -198.9, "PBE0-D3(BJ)": -187.8, "r²SCAN-D4": -178.9, "range": "20.0 kJ/mol, 11% of their mean size", "signs": "agree"}, "entropy_at_298_K_J_mol_K": -245.1, "parting": ["Hf–O 2.33 Å, order 0.28"], "forming": ["Hf–O 4.10 Å, order 0.00", "Si–O 1.70 Å, order 0.85"], "other_bonds_between_the_two": ["Hf–O 2.29 Å, order 0.27"], "charge_on_the_first_reactants_atoms_e": 0.34}]}], "rates": {"no_saddle": "The methods enter only by the reaction's free energy, so their agreement says nothing of the rate's error.", "°C": [100, 200, 300, 400], "log10_rate_constant_cm3_per_molecule_and_s": {"hard spheres": [-9.7, -9.6, -9.6, -9.5]}, "ωB97M-V_log10_chance_per_collision": [0.0, 0.0, 0.0, 0.0], "ωB97M-V_limited_at_300_°C_by": "the reactants' meeting, so this is only a ceiling, and the need to line up can make the real rate far lower"}, "run_times": ["search over shapes, conformers and spins, with the learned potential OrbMol-v2, 2 runs (36 to 48 atoms): 297 to 693 s each on 16 vCPUs (AMD EPYC).", "ωB97X-D3(BJ) relaxations and vibrations, and single points in four functionals, in PySCF (36 atoms): 8,254 s on 16 vCPUs (AMD EPYC).", "search over shapes, conformers and spins, with the learned potential OrbMol-v2 (12 atoms): 47 s on 4 vCPUs (AMD EPYC).", "ωB97X-D3(BJ) relaxations and vibrations, and single points in four functionals, in PySCF (12 atoms): 532 s on 8 vCPUs (AMD EPYC).", "ωB97X-D3(BJ) relaxations and vibrations, and single points in four functionals, in PySCF (48 atoms): 25,318 s on 32 vCPUs (AMD EPYC).", "search for a reaction's path, with the learned potential OrbMol-v2 (48 atoms): 3,455 s on 16 vCPUs (AMD EPYC).", "ωB97X-D3(BJ) single points along a path, in PySCF (48 atoms): 3,957 s on 32 vCPUs (AMD EPYC).", "ωB97X-D3(BJ) relaxation of a complex, its vibrations, and single points in four functionals, in PySCF (48 atoms): 31,140 s on 32 vCPUs (AMD EPYC)."]}